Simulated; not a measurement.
{"material": "F-43m SiC(110) on Im-3 CoSb₃(110)", "family": "junctions of semiconductors and insulators", "design": {"substrate": "CoSb3", "film": "SiC", "fit": 1}, "method": "One abrupt interface between two stoichiometric slabs in vacuum, at 0 K, with the film strained to the substrate. Indices are on the axes of each space group's standard setting. Each crystal was relaxed beforehand in r²SCAN+rVV10 in VASP. The learned potential PET-MAD ranked its faces and endings, and with D3 chose the arrangement, and but for magnetic metals and some other magnets set the film's thinning and inner displacements and each slab's far face, which DFT holds as they are. r²SCAN+rVV10 in our DFT code (PAW, 480 eV, dipole correction) relaxed up to 6 Å on each side of the interface, and the same atoms of each slab alone, for up to three pairs of endings. The values are those of the pair with the highest work of separation less the cost of its two cuts, which is the potential's less what the bare slabs gain in DFT. That pair's bare substrate is then looked up in a table, made once beforehand, of the slabs that this library's calculations relaxed for the same cut of that face. The lowest in the same cell and on the same k-mesh is taken, unless one on another mesh, or in a smaller cell that tiles this one, is clearly lower. Any with more paired anions is passed over. The table's slab is run as it stands, in this cell and on this k-mesh, and here it's 0.37 J/m² lower than the search's own. So the work of separation, the substrate's bare levels and the dipole are that slab's. The bare film is the search's own, and may not be its lowest. The field that carries the joined cell's band edges to the interface is still fitted with the search's own slab. Band edges are those of the unstrained bulk crystals in HSE06, plus any spin–orbit shift, lined up by the atoms' potentials in each slab's middle, and followed to the interface along any field there. The spin–orbit shifts of CoSb₃ are from r²SCAN in VASP.", "check_against_measurements": {"summary": "The valence offsets were compared with published measurements on 103 pairs, whatever face was measured, and the conduction offsets on 40, many of them derived from measured gaps. They were 0.91 and 0.93 eV off (root mean square). Half of the valence offsets were within 0.38 eV, but 19 missed by over 1 eV, and the worst by 3.9 eV. Sorted afterwards, those with a face that is said to be made neutral by a partly filled plane, or with a warning of a field, did no better than predicting no change, and those with a gap of over 6 eV were about 1.2 eV off. The work and the dipole are unchecked. About a fifth of the library was added after this comparison: most of its magnets, ordered alloys and semimetals, every crystal of over 24 atoms, and those with Pr, Nd or a noble gas.", "properties": {"valence offset": {"bar": "missed, with a mean error in a change of 0.92 eV, against a bar of 0.35 and 1.76 for predicting no change", "least_change_taken_as_resolved": "0.95 eV"}, "conduction offset": {"bar": "missed, with a mean error in a change of 0.70 eV, against a bar of 0.35 and 1.42 for predicting no change", "least_change_taken_as_resolved": "0.95 eV"}}}, "known_limit": "Our DFT code often warns that a k-mesh, which is shifted off Γ, lacks the crystal's symmetry. For 107 bulk crystals with that warning, the HSE06 gaps were within 0.1 eV of VASP's. Its effect on the slabs is untested.", "warnings": ["Nothing tests how far the two crystals would react in time, or whether this interface could be grown. Other faces, endings or oxygen contents can give very different values."], "caution": "Some of these results are doubtful; see the notes after them.", "substrate": {"formula": "CoSb3", "space_group": "Im-3", "lattice_lengths_A": [9.019, 9.019, 9.019], "face": "(110)", "cells_in_the_ending": 1, "outer_planes_before_relaxing": "Co, Sb₃ at 1.0 Å, Sb₂ at 2.1 Å (the cut goes through a plane of Co₂, and leaves it partly filled, with Co)", "on_the_relaxed_bare_face": "each element's outermost atom lies at a depth of 0.0 Å for Sb and 1.4 Å for Co", "hse06_gap_eV": 0.76, "r2scan_rvv10_gap_without_spin_orbit_coupling_eV": 0.49, "spin_orbit_coupling_included": true, "bare_ionisation_energy_eV": 4.65, "bare_electron_affinity_eV": 3.89}, "film": {"formula": "SiC", "space_group": "F-43m", "lattice_lengths_A": [4.35, 4.35, 4.35], "face": "(110)", "cells_in_the_ending": 1, "outer_planes_before_relaxing": "SiC, SiC at 1.5 Å", "on_the_relaxed_bare_face": "each element's outermost atom lies at a depth of 0.0 Å for C and 0.2 Å for Si", "note": "The lattice lengths are the unstrained crystal's, and the bare levels the strained film's.", "hse06_gap_eV": 2.22, "r2scan_rvv10_gap_without_spin_orbit_coupling_eV": 1.68, "spin_orbit_coupling_included": false, "bare_ionisation_energy_eV": 6.99, "bare_electron_affinity_eV": 4.77}, "fit": "4 cells of SiC(110) on 1 of CoSb₃(110), with [1-11] along [1-1-1], in 57.5 Å² and 160 atoms; the film is strained by +3.7% and +3.7% in the plane and −0.9% along its normal", "values": {"valence_offset_eV": -1.78, "conduction_offset_eV": -0.32, "work_of_separation_J_per_m2": 1.7, "shortest_distance_across_A": 1.98, "interface_dipole_eV": 0.56, "alignment": "staggered (type II), with the lower conduction edge in SiC and the higher valence edge in CoSb₃"}, "standard_errors": {}, "definitions": {"valence_offset_eV": "The film's valence edge less the substrate's.", "conduction_offset_eV": "The film's conduction edge less the substrate's.", "work_of_separation_J_per_m2": "The energy to part the interface into two relaxed slabs, with the film still strained.", "shortest_distance_across_A": "The shortest distance between an atom of the substrate and one of the film.", "interface_dipole_eV": "How far joining raises the film's levels against the substrate's, from where a common vacuum level puts them."}, "search": ["the learned potential PET-MAD, with D3's dispersion, relaxed 32 placings of 2 pairs of endings, and has a work of separation of 2.08 J/m² for this one, against its own bare slabs", "CoSb₃ ends, before relaxing and in one cell of its face, in Co, Sb₃ at 1.0 Å, Sb₂ at 2.1 Å (the cut goes through a plane of Co₂, and leaves it partly filled, with Co)", "SiC ends, before relaxing and in one cell of its face, in SiC, SiC at 1.5 Å"], "other_endings": ["with CoSb₃ ending in CoSb, Sb₂ at 1.1 Å, Sb₃ at 2.1 Å (the cut goes through a plane of Co₂Sb₂, and leaves it partly filled, with CoSb), the search's own cells rank 0.38 J/m² behind in the same DFT, and that pair was taken no further"], "bonding": "shortest distance across 1.98 Å (C–Co, the film's atom first); contacts within 1.17 times their covalent radii and 0.7 Å of both atoms' shortest: C–Co 1.7 per nm² at 1.98 Å, C–Sb 5.2 per nm² at 2.27–2.33 Å, Si–Sb 8.7 per nm² at 2.75–2.87 Å", "structure": {"cell_A": [[7.811, 0.0, 0.0], [-2.604, 7.364, 0.0], [0.0, 0.0, 56.0]], "symbols": "Co Sb Sb Sb Sb Sb Sb Co Co Sb Sb Sb Sb Sb Sb Co Co Sb Sb Sb Sb Sb Sb Co Co Sb Sb Sb Sb Sb Sb Co Co Sb Sb Sb Sb Sb Sb Co Co Sb Sb Sb Sb Sb Sb Co Co Sb Sb Sb Sb Sb Sb Co Co Sb Sb Sb Sb Sb Sb Co Si C Si C Si C Si C Si C Si C Si C Si C Si C Si C Si C Si C Si C Si C Si C Si C Si C Si C Si C Si C Si C Si C Si C Si C Si C Si C Si C Si C Si C Si C Si C Si C Si C Si C Si C Si C Si C Si C Si C Si C Si C Si C Si C Si C Si C Si C Si C Si C", "substrate_atoms": 64, "positions_from_the_learned_potential_A": [[3.86, 0.07, 6.64], [2.55, 1.95, 7.36], [4.39, 4.22, 7.42], [0.07, 5.48, 7.42], [5.28, 0.05, 8.54], [6.79, 2.5, 8.54], [-1.63, 6.69, 9.44], [3.94, 5.5, 9.55], [1.28, 1.85, 9.53], [1.73, 4.32, 9.58], [5.14, 3.63, 10.66], [3.48, 1.27, 10.6], [0.05, 5.49, 11.62], [0.03, 1.81, 11.71], [3.52, 6.73, 11.73], [-1.3, 3.68, 12.75], [3.91, 0.0, 12.75], [5.17, 5.55, 13.76], [1.69, 0.64, 13.76], [5.17, 1.87, 13.86], [0.04, 3.74, 14.87], [1.69, 6.08, 14.87], [3.51, 3.04, 15.89], [1.3, 1.84, 15.93], [3.91, 5.52, 15.93], [6.9, 0.64, 15.98], [-0.04, 7.31, 17.0], [-1.69, 4.97, 17.0], [5.25, 1.81, 18.01], [2.64, 5.49, 18.11], [0.91, 3.04, 18.11], [3.91, 0.0, 19.12], [-1.3, 3.68, 19.12], [2.57, 1.87, 20.14], [4.3, 4.32, 20.14], [-0.04, 5.55, 20.24], [5.25, 0.06, 21.25], [6.9, 2.4, 21.25], [-1.69, 6.72, 22.26], [3.91, 5.52, 22.31], [1.3, 1.84, 22.31], [1.69, 4.33, 22.36], [5.17, 3.62, 23.37], [3.51, 1.28, 23.37], [0.04, 5.5, 24.39], [0.04, 1.81, 24.49], [3.51, 6.72, 24.49], [-1.3, 3.68, 25.5], [3.91, 0.0, 25.5], [5.17, 5.56, 26.48], [1.7, 0.62, 26.54], [5.11, 1.91, 26.58], [0.13, 3.74, 27.53], [1.71, 6.09, 27.66], [3.35, 3.16, 28.52], [1.28, 1.83, 28.73], [3.95, 5.56, 28.69], [6.89, 0.65, 28.62], [-0.13, 7.35, 30.05], [-1.58, 4.95, 29.51], [5.03, 1.85, 30.49], [3.57, 5.63, 31.16], [0.82, 2.6, 31.02], [6.51, 3.65, 31.53], [-1.29, 4.02, 49.17], [-0.45, 2.44, 49.36], [6.65, 1.44, 47.97], [-0.48, 5.17, 47.95], [-1.16, 4.2, 46.38], [-0.5, 2.37, 46.4], [6.65, 1.44, 44.87], [-0.5, 5.14, 44.87], [-1.16, 4.2, 43.35], [-0.5, 2.37, 43.35], [6.65, 1.44, 41.83], [-0.5, 5.13, 41.83], [-1.16, 4.2, 40.3], [-0.5, 2.37, 40.3], [6.65, 1.44, 38.78], [-0.5, 5.13, 38.78], [-1.16, 4.2, 37.26], [-0.5, 2.37, 37.27], [6.65, 1.44, 35.77], [-0.49, 5.13, 35.74], [-1.14, 4.2, 34.22], [-0.46, 2.37, 34.29], [6.68, 1.47, 32.79], [-0.48, 5.08, 32.68], [1.31, 2.18, 49.17], [2.16, 0.6, 49.36], [-1.16, 6.96, 47.97], [2.13, 3.32, 47.95], [1.44, 2.36, 46.38], [2.1, 0.53, 46.4], [-1.16, 6.96, 44.87], [2.11, 3.3, 44.87], [1.45, 2.36, 43.35], [2.1, 0.53, 43.35], [-1.16, 6.96, 41.83], [2.1, 3.29, 41.83], [1.45, 2.36, 40.3], [2.1, 0.53, 40.3], [-1.16, 6.96, 38.78], [2.1, 3.29, 38.78], [1.44, 2.36, 37.26], [2.1, 0.53, 37.24], [-1.16, 6.95, 35.71], [2.11, 3.29, 35.74], [1.45, 2.33, 34.23], [2.09, 0.5, 34.13], [-1.19, 6.85, 32.62], [2.1, 3.29, 32.75], [3.92, 5.86, 49.17], [4.76, 4.29, 49.36], [4.05, 3.28, 47.97], [4.73, 7.01, 47.95], [4.05, 6.04, 46.38], [4.7, 4.21, 46.4], [4.05, 3.28, 44.87], [4.71, 6.98, 44.87], [4.05, 6.04, 43.35], [4.71, 4.21, 43.35], [4.05, 3.28, 41.83], [4.71, 6.97, 41.83], [4.05, 6.04, 40.3], [4.71, 4.21, 40.3], [4.05, 3.28, 38.78], [4.71, 6.97, 38.78], [4.05, 6.04, 37.26], [4.71, 4.21, 37.26], [4.05, 3.28, 35.75], [4.71, 6.99, 35.74], [4.05, 6.07, 34.24], [4.71, 4.27, 34.26], [4.04, 3.35, 32.76], [4.68, 6.98, 32.67], [3.92, 0.34, 49.17], [2.16, 6.13, 49.36], [1.44, 5.12, 47.97], [4.73, 1.48, 47.95], [4.05, 0.52, 46.38], [2.1, 6.05, 46.4], [1.45, 5.12, 44.87], [4.71, 1.45, 44.87], [4.05, 0.52, 43.35], [2.1, 6.05, 43.35], [1.45, 5.12, 41.83], [4.71, 1.45, 41.83], [4.05, 0.52, 40.3], [2.1, 6.05, 40.3], [1.45, 5.12, 38.78], [4.71, 1.45, 38.78], [4.05, 0.52, 37.25], [2.11, 6.05, 37.25], [1.44, 5.12, 35.74], [4.7, 1.45, 35.7], [4.03, 0.51, 34.15], [2.11, 6.07, 34.21], [1.42, 5.08, 32.76], [4.77, 1.56, 32.74]], "relaxed_positions_A": [[3.86, 0.07, 6.64], [2.55, 1.95, 7.36], [4.39, 4.22, 7.42], [0.07, 5.48, 7.42], [5.28, 0.05, 8.54], [6.79, 2.5, 8.54], [-1.63, 6.69, 9.44], [3.94, 5.5, 9.55], [1.28, 1.85, 9.53], [1.73, 4.32, 9.58], [5.14, 3.63, 10.66], [3.48, 1.27, 10.6], [0.05, 5.49, 11.62], [0.03, 1.81, 11.71], [3.52, 6.73, 11.73], [-1.3, 3.68, 12.75], [3.91, 0.0, 12.75], [5.17, 5.55, 13.76], [1.69, 0.64, 13.76], [5.17, 1.87, 13.86], [0.04, 3.74, 14.87], [1.69, 6.08, 14.87], [3.51, 3.04, 15.89], [1.3, 1.84, 15.93], [3.91, 5.52, 15.93], [6.9, 0.64, 15.98], [-0.04, 7.31, 17.0], [-1.69, 4.97, 17.0], [5.25, 1.81, 18.01], [2.64, 5.49, 18.11], [0.91, 3.04, 18.11], [3.91, 0.0, 19.12], [-1.3, 3.68, 19.12], [2.57, 1.87, 20.14], [4.3, 4.32, 20.14], [-0.04, 5.55, 20.24], [5.25, 0.06, 21.25], [6.9, 2.4, 21.25], [-1.69, 6.72, 22.26], [3.91, 5.52, 22.31], [1.3, 1.84, 22.31], [1.69, 4.33, 22.36], [5.17, 3.62, 23.37], [3.51, 1.28, 23.37], [0.04, 5.5, 24.39], [0.04, 1.81, 24.49], [3.51, 6.72, 24.49], [-1.3, 3.68, 25.5], [3.91, 0.0, 25.5], [5.18, 5.57, 26.49], [1.7, 0.61, 26.57], [5.09, 1.93, 26.58], [0.15, 3.72, 27.52], [1.73, 6.06, 27.65], [3.31, 3.19, 28.52], [1.24, 1.84, 28.77], [3.98, 5.57, 28.69], [6.85, 0.66, 28.66], [-0.13, 7.43, 30.15], [-1.53, 5.0, 29.49], [5.01, 1.9, 30.52], [3.65, 5.64, 31.21], [0.68, 2.6, 31.1], [6.39, 3.82, 31.56], [-1.26, 3.98, 49.25], [-0.41, 2.41, 49.44], [6.69, 1.4, 48.05], [-0.44, 5.13, 48.03], [-1.13, 4.16, 46.45], [-0.47, 2.33, 46.48], [6.69, 1.4, 44.95], [-0.46, 5.1, 44.95], [-1.12, 4.16, 43.43], [-0.47, 2.33, 43.43], [6.69, 1.4, 41.9], [-0.47, 5.09, 41.9], [-1.12, 4.16, 40.38], [-0.47, 2.33, 40.38], [6.69, 1.4, 38.86], [-0.47, 5.09, 38.86], [-1.13, 4.16, 37.34], [-0.47, 2.33, 37.34], [6.68, 1.4, 35.83], [-0.46, 5.09, 35.81], [-1.11, 4.15, 34.28], [-0.43, 2.33, 34.34], [6.73, 1.4, 32.84], [-0.44, 5.06, 32.75], [1.35, 2.14, 49.25], [2.19, 0.57, 49.44], [-1.13, 6.92, 48.05], [2.16, 3.29, 48.03], [1.48, 2.32, 46.45], [2.13, 0.49, 46.48], [-1.12, 6.93, 44.95], [2.14, 3.26, 44.95], [1.48, 2.32, 43.43], [2.14, 0.49, 43.43], [-1.12, 6.92, 41.9], [2.14, 3.25, 41.9], [1.48, 2.32, 40.38], [2.14, 0.49, 40.38], [-1.12, 6.92, 38.86], [2.14, 3.25, 38.86], [1.48, 2.32, 37.33], [2.14, 0.49, 37.31], [-1.12, 6.92, 35.78], [2.15, 3.25, 35.8], [1.48, 2.29, 34.28], [2.13, 0.47, 34.21], [-1.15, 6.83, 32.67], [2.12, 3.25, 32.79], [3.95, 5.82, 49.25], [4.79, 4.25, 49.44], [4.08, 3.24, 48.05], [4.76, 6.97, 48.03], [4.08, 6.0, 46.45], [4.74, 4.17, 46.48], [4.08, 3.24, 44.95], [4.74, 6.94, 44.95], [4.08, 6.0, 43.43], [4.74, 4.17, 43.43], [4.08, 3.24, 41.9], [4.74, 6.93, 41.9], [4.08, 6.0, 40.38], [4.74, 4.17, 40.38], [4.08, 3.24, 38.86], [4.74, 6.93, 38.86], [4.09, 6.0, 37.33], [4.74, 4.17, 37.34], [4.08, 3.24, 35.81], [4.75, 6.94, 35.81], [4.08, 6.01, 34.3], [4.74, 4.21, 34.31], [4.08, 3.28, 32.79], [4.71, 6.93, 32.74], [3.95, 0.3, 49.25], [2.19, 6.09, 49.44], [1.48, 5.08, 48.05], [4.76, 1.44, 48.03], [4.08, 0.48, 46.45], [2.13, 6.01, 46.48], [1.48, 5.09, 44.95], [4.74, 1.42, 44.95], [4.08, 0.48, 43.43], [2.14, 6.01, 43.43], [1.48, 5.08, 41.9], [4.74, 1.41, 41.9], [4.08, 0.48, 40.38], [2.14, 6.01, 40.38], [1.48, 5.08, 38.86], [4.74, 1.41, 38.86], [4.08, 0.48, 37.32], [2.14, 6.01, 37.33], [1.48, 5.08, 35.81], [4.73, 1.41, 35.78], [4.07, 0.47, 34.22], [2.14, 6.03, 34.29], [1.48, 5.03, 32.82], [4.83, 1.51, 32.81]], "largest_force_eV_per_A": 0.041}, "notes_on_the_results": {"warnings": ["The slab of CoSb₃ carries a field, by which its levels are put 0.16 eV lower at the interface than in its middle. The values are less sure for that.", "Alone, the slab of CoSb₃ has states deep in its gap, as a face that isn't fully reconstructed does. Its bare levels, the dipole and the work may therefore be far from a real surface's, and so may the line-up where the crystals hardly bond.", "Alone, the slab of SiC has states deep in its gap, as a face that isn't fully reconstructed does. Its bare levels, the dipole and the work may therefore be far from a real surface's, and so may the line-up where the crystals hardly bond.", "The joined cell has next to no gap in r²SCAN, so the offsets depend on how the states there are filled.", "Alone, the slab of CoSb₃ has rearranged, moving an atom of Co by 2.3 Å. Its bare levels are that slab's, and the work is measured against it.", "The method joins the film to the table's slab again only where under 0.5 J/m² of work is left, so this joined cell is the search's own, and may not be the lowest. A lower one would have a higher work, and could have another line-up and dipole.", "The comparison with measurements had each search's own bare slabs and joined cell, so it doesn't test a work that is found this way.", "The comparison with measurements had no search of the whole zone, and took every spin–orbit shift from r²SCAN, so it doesn't test how the edges of CoSb₃ are found here."]}, "run_times": ["structure search with the learned potential PET-MAD and D3 (160 atoms): 331 s on 16 vCPUs (AMD EPYC).", "r²SCAN+rVV10 potentials and edges of a bulk crystal in our DFT code, 2 runs (2 to 16 atoms): 6 s each on 16 vCPUs (AMD EPYC, Intel Xeon).", "HSE06 band edges of a bulk crystal in our DFT code, 2 runs (2 to 16 atoms): 8 to 13 s each on 16 vCPUs (AMD EPYC, Intel Xeon).", "r²SCAN+rVV10 relaxation of a slab in our DFT code, 5 runs (64 to 160 atoms): 36 to 592 s each on 16 vCPUs (AMD EPYC, Intel Xeon).", "r²SCAN+rVV10 single point of a slab in our DFT code, 5 runs (64 to 160 atoms): 37 to 371 s each on 16 vCPUs (AMD EPYC).", "r²SCAN+rVV10 single point of the table's slab in our DFT code (64 atoms): 87 s on 16 vCPUs (AMD EPYC).", "HSE06 band edges of CoSb₃, at listed points and over the zone, in our DFT code (16 atoms): 22 s on 16 vCPUs (Intel Xeon).", "HSE06 band edges of SiC, at listed points and over the zone, in our DFT code (2 atoms): 7 s on 16 vCPUs (Intel Xeon)."]}